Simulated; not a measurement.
{"formula": "TmSeF", "space_group": "Pnma", "property": "effective masses", "method": {"name": "r²SCAN without spin–orbit coupling or phonons, as the bare bands' conductivity masses, averaged over each edge's carriers at 300 K", "program": "Our DFT code and BoltzTraP2 26.3.1", "known_error": "We have no test with 4f electrons in the core, and in our tests against HSE06 with spin–orbit coupling, r²SCAN's mean masses were 8% off for the electrons of 12 semiconductors and 13% off for the holes of nine, which were mostly too light."}, "notes": ["A carrier's mass is the harmonic mean over directions.", "The distance to the next band is the least at one k-point, among the states within 0.1 eV of the edge.", "Real 4f levels, which are left out, can lie within the gap, and then take the place of a band edge.", "Coordinates of k are in the reciprocal axes of the conventional cell.", "The remaining notes are on the crystal's structure and ground state.", "Tm is calculated as trivalent, with its 4f electrons held in the core, so their moment and levels are left out. Its PAW file is pslibrary's, regenerated with an added f projector that was set by agreement with VASP.", "Tm's empty 4f level may really lie below the conduction band, and narrow the gap.", "The gap in r²SCAN is usually too narrow, unless a real 4f level lies inside it."], "caution": "The crystal's structure or ground state is in some doubt; see the notes after the results.", "structure": {"cell": {"a": 9.781, "b": 4.021, "c": 6.213}, "sites": [["Tm", "4c", 0.0773, 0.25, 0.2322], ["Se", "4c", 0.3333, 0.25, 0.0345], ["F", "4c", 0.4683, 0.25, 0.5926]], "relaxed_in": "r²SCAN", "starting_structure": "a guess, made by putting other elements into another crystal's structure, and relaxing or resizing it with learned potentials"}, "values": {"electron_mass_mₑ": 1.5, "electron_masses_by_direction_mₑ": {"along a": 0.67, "along b": 2.1, "along c": 17}, "electron_density_of_states_mass_mₑ": 4.5, "effective_density_of_conduction_states_at_300_K_per_cm3": 2.4e+20, "conduction_bottom_at": "zone-boundary point k = (0, 0.5, 0.5)", "distance_to_the_next_conduction_band_eV": 0.0, "hole_mass_mₑ": 0.74, "hole_masses_by_direction_mₑ": {"along b": 0.35, "along a": 1.1, "along c": 2.9}, "hole_density_of_states_mass_mₑ": 0.99, "effective_density_of_valence_states_at_300_K_per_cm3": 2.5e+19, "valence_top_at": "Γ", "distance_to_the_next_valence_band_eV": 0.36}, "ground_state": {"method": "r²SCAN", "program": "our DFT code", "energy_above_hull_meV_per_atom": 0, "magnetic_order_without_4f_moments": "none"}, "notes_on_the_results": {"notes": ["Two bands meet at the conduction bottom, to within 5 meV.", "The remaining notes are on the crystal's structure and ground state.", "Learned potentials relaxed some other structures of this formula and put them higher, and DFT didn't calculate them, so one may still be lower."]}, "run_times": {"this_property": ["Our DFT code, r²SCAN single point with band energies, 2 runs (12 atoms, 36 k-points): 8 s (bands at 1 k-point) and 28 s (bands at 48 k-points) on 4 vCPUs (Intel Xeon).", "Our DFT code, r²SCAN single point with band energies, 5 runs (12 atoms, 36 k-points): from 6 s (bands at 248 k-points) to 24 s (bands at 320 k-points) on 16 vCPUs, summing to 80 s.", "BoltzTraP2, band interpolation and Boltzmann transport (12 atoms, 7 bands, 653 irreducible k-points): 32 s on 4 vCPUs (AMD EPYC).", "Together these used 26 vCPU-minutes."]}}